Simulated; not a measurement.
{"series": "On bare rutile TiO₂(110), MF₄ hands one F to one Ti atom, while the rest of it bonds to an O atom", "what_changes": "the central atom M", "about": "These values are gathered from the members' own records, and the series may have further members that aren't given here. A pair of members is compared in the methods that have both. The methods disagree on it if two put it in opposite orders, each by more than any stated margin, and it's otherwise too close to tell if one is within that margin. Signs are counted likewise. A percentage is null where the mean size is within the margin. Agreement between methods doesn't show that they're right.", "quantities": [{"quantity": "the adsorption energy, in eV", "methods_and_checks": ["A model of a step in thermal atomic layer etching. Materials and reagents are varied systematically, so this pair needn't be a known or workable etch. A star marks what is bound to the surface. Each gas is the one written molecule, though some would condense or form dimers, as those of Al and Ga do strongly. Plane-wave PAW DFT on slabs in the DFT code, with no zero-point terms. A learned potential proposed the structures, r²SCAN+rVV10 converged them, and any other method is a single point on those. This sort of step hasn't been checked against measurements on surfaces. RPBE has no dispersion term, so can put a state that dispersion binds, as it does a large adsorbed molecule, far too high. The methods' agreement is therefore also counted without it. A search with twice the effort and another seed led DFT to a highest saddle or a product over 0.1 eV lower in 8 of 28 repeated cases (by up to 1.19 eV), and to another sort of outcome in 3. On bare oxides alone, it found a lower one in 4 of 7. Products in which the halogen has also taken the site of one of the surface's O weren't sought, so the series leave out the few that turned up. "], "members": [{"member": "S", "note": "O* + SF₄ → O–SF₃* + F*. Its own record lists a doubt.", "r²SCAN+rVV10": -0.89, "HSE06-D3(BJ)": -0.77, "rev-vdW-DF2": -0.69, "RPBE": 0.18, "ωB97M-V": -0.88}, {"member": "Si", "note": "O* + SiF₄ → O–SiF₃* + F*. Its own record lists a doubt.", "r²SCAN+rVV10": -0.71, "HSE06-D3(BJ)": -0.66, "rev-vdW-DF2": -0.48, "RPBE": 0.26, "ωB97M-V": -0.69}, {"member": "Ti", "note": "O* + TiF₄ → O–TiF₃* + F*. The gas is bound as an adduct, by its Ti to the surface's O. A ligand has all but passed to the surface. Its own record lists a doubt.", "r²SCAN+rVV10": -1.72, "HSE06-D3(BJ)": -1.6, "rev-vdW-DF2": -1.19, "RPBE": 0.27, "ωB97M-V": -1.62}], "agreement": {"margin": 0.03, "all methods but RPBE": {"on_each_member's_sign": {"agree": 3, "disagree": 0}, "on_each_pair's_order": {"agree": 3, "disagree": 0}}, "all methods": {"on_each_member's_sign": {"agree": 0, "disagree": 3}, "on_each_pair's_order": {"agree": 1, "disagree": 1, "too_close_to_tell": 1}}, "HSE06-D3(BJ) against r²SCAN+rVV10": {"on_each_member's_sign": {"agree": 3, "disagree": 0}, "on_each_pair's_order": {"agree": 3, "disagree": 0}, "mean_difference": 0.0967, "mean_absolute_difference_as_percent_of_the_mean_size": 8.7, "mean_absolute_difference_in_changes_between_members_as_percent_of_their_mean_size": 6.9}, "rev-vdW-DF2 against r²SCAN+rVV10": {"on_each_member's_sign": {"agree": 3, "disagree": 0}, "on_each_pair's_order": {"agree": 3, "disagree": 0}, "mean_difference": 0.32, "mean_absolute_difference_as_percent_of_the_mean_size": 28.9, "mean_absolute_difference_in_changes_between_members_as_percent_of_their_mean_size": 32.7}, "ωB97M-V against r²SCAN+rVV10": {"on_each_member's_sign": {"agree": 3, "disagree": 0}, "on_each_pair's_order": {"agree": 3, "disagree": 0}, "mean_difference": 0.0433, "mean_absolute_difference_as_percent_of_the_mean_size": 3.9, "mean_absolute_difference_in_changes_between_members_as_percent_of_their_mean_size": 8.9}, "RPBE against r²SCAN+rVV10": {"on_each_member's_sign": {"agree": 0, "disagree": 3}, "on_each_pair's_order": {"agree": 1, "disagree": 1, "too_close_to_tell": 1}, "mean_difference": 1.34, "mean_absolute_difference_as_percent_of_the_mean_size": 121.4, "mean_absolute_difference_in_changes_between_members_as_percent_of_their_mean_size": 101.0}}}, {"quantity": "the reaction energy, in eV", "methods_and_checks": ["A model of a step in thermal atomic layer etching. Materials and reagents are varied systematically, so this pair needn't be a known or workable etch. A star marks what is bound to the surface. Each gas is the one written molecule, though some would condense or form dimers, as those of Al and Ga do strongly. Plane-wave PAW DFT on slabs in the DFT code, with no zero-point terms. A learned potential proposed the structures, r²SCAN+rVV10 converged them, and any other method is a single point on those. This sort of step hasn't been checked against measurements on surfaces. RPBE has no dispersion term, so can put a state that dispersion binds, as it does a large adsorbed molecule, far too high. The methods' agreement is therefore also counted without it. A search with twice the effort and another seed led DFT to a highest saddle or a product over 0.1 eV lower in 8 of 28 repeated cases (by up to 1.19 eV), and to another sort of outcome in 3. On bare oxides alone, it found a lower one in 4 of 7. Products in which the halogen has also taken the site of one of the surface's O weren't sought, so the series leave out the few that turned up. "], "members": [{"member": "S", "note": "O* + SF₄ → O–SF₃* + F*. It's to the lowest product that was found, and not the path's own. In that product the ligand is mainly on another metal atom than the reacting one. Its own record lists a doubt.", "r²SCAN+rVV10": -1.78, "HSE06-D3(BJ)": -1.64, "rev-vdW-DF2": -1.52, "RPBE": -0.49, "ωB97M-V": -1.77}, {"member": "Si", "note": "O* + SiF₄ → O–SiF₃* + F*. Its own record lists a doubt.", "r²SCAN+rVV10": -1.62, "HSE06-D3(BJ)": -1.62, "rev-vdW-DF2": -1.32, "RPBE": -0.41, "ωB97M-V": -1.69}, {"member": "Ti", "note": "O* + TiF₄ → O–TiF₃* + F*. It's to the lowest product that was found, and not the path's own. Its own record lists a doubt.", "r²SCAN+rVV10": -1.77, "HSE06-D3(BJ)": -1.83, "rev-vdW-DF2": -1.41, "RPBE": -0.42, "ωB97M-V": -1.8}], "agreement": {"margin": 0.03, "all methods but RPBE": {"on_each_member's_sign": {"agree": 3, "disagree": 0}, "on_each_pair's_order": {"agree": 1, "disagree": 1, "too_close_to_tell": 1}}, "all methods": {"on_each_member's_sign": {"agree": 3, "disagree": 0}, "on_each_pair's_order": {"agree": 0, "disagree": 1, "too_close_to_tell": 2}}, "HSE06-D3(BJ) against r²SCAN+rVV10": {"on_each_member's_sign": {"agree": 3, "disagree": 0}, "on_each_pair's_order": {"agree": 1, "disagree": 0, "too_close_to_tell": 2}, "mean_difference": 0.0267, "mean_absolute_difference_as_percent_of_the_mean_size": 3.9, "mean_absolute_difference_in_changes_between_members_as_percent_of_their_mean_size": 125.0}, "rev-vdW-DF2 against r²SCAN+rVV10": {"on_each_member's_sign": {"agree": 3, "disagree": 0}, "on_each_pair's_order": {"agree": 2, "disagree": 0, "too_close_to_tell": 1}, "mean_difference": 0.307, "mean_absolute_difference_as_percent_of_the_mean_size": 17.8, "mean_absolute_difference_in_changes_between_members_as_percent_of_their_mean_size": 62.5}, "ωB97M-V against r²SCAN+rVV10": {"on_each_member's_sign": {"agree": 3, "disagree": 0}, "on_each_pair's_order": {"agree": 2, "disagree": 0, "too_close_to_tell": 1}, "mean_difference": -0.03, "mean_absolute_difference_as_percent_of_the_mean_size": 2.1, "mean_absolute_difference_in_changes_between_members_as_percent_of_their_mean_size": 50.0}, "RPBE against r²SCAN+rVV10": {"on_each_member's_sign": {"agree": 3, "disagree": 0}, "on_each_pair's_order": {"agree": 1, "disagree": 0, "too_close_to_tell": 2}, "mean_difference": 1.28, "mean_absolute_difference_as_percent_of_the_mean_size": 74.5, "mean_absolute_difference_in_changes_between_members_as_percent_of_their_mean_size": 87.5}}}]}